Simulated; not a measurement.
{"reaction": "TaF5 + Si2Cl6 → Ta(SiCl3)F4 + SiCl3F", "what": "Silylation in the gas: F on Ta changes places with SiCl3 on the Si of Si2Cl6.", "about": "One reaction of two uncharged molecules in the gas. The first is a precursor for atomic layer or chemical vapour deposition, a fragment of one or the product of its earlier exchanges, and the other a co-reactant, etchant, by-product or radical that it may meet. Such reactions run where doses overlap, and are only analogues of those on a surface. The reaction was listed by rule, so the same pair may react faster in another way, and its molecules may never have been made. Each is taken as a monomer, though some, such as BH3 and many of Al's, dimerise. Formulas show which atoms are joined, and no multiple bonds.", "method": {"program": "PySCF 2.15.1, in Gaussian basis sets with density fitting. Elements beyond Kr have scalar-relativistic core potentials, and lighter ones no relativity.", "search": "The learned potential OrbMol-v2 searched each molecule's shapes, conformers and spins. It sought the path from random guesses with the bonds half made, and by drawing the free molecules together, and followed each saddle down on both sides. Isomers of one complex are taken to interconvert freely.", "structures": "The lowest few forms of each molecule and the lowest path's saddles were relaxed in ωB97X-D3(BJ), in def2-TZVP with def2-SVP on C and H. So were that path's intermediates, and the reactants' complex and the deepest one where the potential binds them by over 34 kJ/mol, in one whole spin. That functional also gave the harmonic vibrations (by finite differences), the dipoles, the Mayer bond orders and the Hirshfeld charges, whose free atoms are spherical, spin-restricted Hartree–Fock ones.", "energies": "Single points on those structures in def2-TZVPD, with no counterpoise correction. ωB97M-V is the main method, and each molecule has the spin that is lowest in it. Open shells are unrestricted, and so is a singlet saddle, pair's complex or molecule with a partly filled d shell, where ωB97X-D3(BJ) finds that lower. Those states were tested for stability only in that functional, from which the others start. The d⁰ molecules of Cr, Ru and Os were tested too, unless a doubt says otherwise, but are taken as open shells only where all four functionals prefer that by 8 kJ/mol or more, since exact exchange favours it. Other singlet molecules are restricted and untested. r²SCAN has no exact exchange, and usually puts barriers too low. Spin–orbit coupling is left out, but for the levels of free O, OH and halogen atoms, which are from separate first-order PBE0 runs in our DFT code.", "CCSD(T)": "On restricted Hartree–Fock orbitals with a frozen core, in def2-TZVPP, plus MP2's change on going to def2-QZVPP. It isn't extrapolated to a complete basis. Transition metals' outer s and p shells, and the d shells of Ga to Br and In to I, are correlated in these valence bases with no counterpoise correction, which overbinds their saddles and complexes (by up to 26 kJ/mol, or 39%, in a few tests in MP2).", "thermal_terms": "Ideal gases at 1 bar, of rigid rotors with unscaled harmonic vibrations, each in one conformer. The entropy of modes under about 100 cm⁻¹ is damped by Grimme's formula. All the methods share these terms.", "rates": "Transition-state theory from the free reactants over each saddle, with Eckart's tunnelling. That is in series with their meeting, as hard spheres 5 Å across, and with the products' parting, by detailed balance with such a meeting (or for a single product, with its falling apart at kT/h). They're forward rates, in the limit of high pressure, with any complex in a steady state. An error of 10 kJ/mol changes one eightfold at 300 °C. The shared entropies' error can be tenfold too, and isn't in the spread."}, "known_errors": ["Against measurements on small molecules, ωB97M-V missed three of our five marks. Its reaction enthalpies are off by 7 kJ/mol on average (8%) in 27 cases with no transition metal, which passed, and by 20 (24%) in 14 with one, which missed. Its 16 rates of abstraction are off threefold on average, which passed. Its 12 other rates are off twentyfold, and their changes between like cases by 106%, which missed. The worst are its only two of transition metals: Ti(NMe2)4 with NH3 is ten million times too slow, for no known reason, and Fe(CO)4 with H2, which changes spin, 20,000 times too fast. Its 20 activation energies are off by 7 kJ/mol (42%), which missed. In that order CCSD(T), which lacks that Ti case, is off by 6%, 16%, elevenfold, eightfold and 21%. Four more cases have no calculated rate. Nearly all the rates are of silanes and germanes, and none is of Mo, W, Ru, Rh or Ir, nor of an exchange between centres, a silylation, an addition to an oxo or a transfer of O.", "In 47 random cases with a rate, most of them small, a separate search from other random starts gave one over ten times higher in 1 (2%), by 300,000 times, and over ten times lower in 2.", "DFT refines only the potential's lowest saddle for a stage, unless that fails. "], "molecules": {"TaF5": {"spin": "singlet", "reacting_bonds": ["Ta–F 1.85 Å, order 1.07"], "charges_e": ["Ta +1.04"], "dipole_D": 0.01, "symmetry_number": 6}, "Si2Cl6": {"spin": "singlet", "reacting_bonds": ["Si–Si 2.31 Å, order 0.90"], "charges_e": ["Si +0.24"], "dipole_D": 0.0, "symmetry_number": 6}, "Ta(SiCl3)F4": {"spin": "singlet", "reacting_bonds": ["Ta–Si 2.61 Å, order 0.89"], "charges_e": ["Ta +0.84"], "dipole_D": 1.06, "symmetry_number": 2}, "SiCl3F": {"spin": "singlet", "reacting_bonds": ["Si–F 1.58 Å, order 1.18"], "charges_e": ["Si +0.42"], "dipole_D": 0.54, "symmetry_number": 3}}, "reaction_enthalpy_at_298_K_kJ_mol": {"ωB97M-V": 31.4, "PW6B95-D3(BJ)": 32.8, "PBE0-D3(BJ)": 40.7, "r²SCAN-D4": 39.0, "CCSD(T)": 33.7, "range": "9.3 kJ/mol, 26% of their mean size", "signs": "agree"}, "of_which_zero_point_kJ_mol": 0.9, "reaction_entropy_at_298_K_J_mol_K": 17.7, "ωB97M-V_reaction_free_energy_at_1_bar_kJ_mol": {"100 °C": 24.6, "200 °C": 22.7, "300 °C": 20.6, "400 °C": 18.6}, "paths": [{"whole_spin": "singlet", "tries": 192, "path": "The lowest that one search found. A lower one may exist.", "another_search": "Those tries were in two searches, and the other's path is 0.0 powers of ten slower at 300 °C in ωB97M-V.", "stages": [{"saddle_between": "the reactants' complex and the products' complex, by descents in DFT", "imaginary_mode_cm-1": "105i", "enthalpy_over_the_free_reactants_at_298_K_kJ_mol": {"ωB97M-V": 115.6, "PW6B95-D3(BJ)": 106.8, "PBE0-D3(BJ)": 123.2, "r²SCAN-D4": 117.8, "range": "16.4 kJ/mol, 14% of their mean size", "signs": "agree"}, "of_which_zero_point_kJ_mol": 3.6, "entropy_at_298_K_J_mol_K": -191.6, "parting": ["Ta–F 2.19 Å, order 0.32", "Si–Si 2.59 Å, order 0.63"], "forming": ["Ta–Si 3.12 Å, order 0.17", "Si–F 1.71 Å, order 0.77"], "other_bonds_between_the_two": ["Ta–Cl 2.57 Å, order 0.50"], "charge_on_the_first_reactants_atoms_e": 0.03, "structure_Å": "Ta 0.00 0.00 0.00; F 1.07 -1.66 -0.95; F 1.71 0.35 0.64; F -0.41 -1.40 1.12; F -1.22 -0.39 -1.35; F -1.00 1.12 1.06; Cl 1.68 1.74 -4.21; Si 1.82 0.98 -2.33; Cl 3.50 1.78 -1.50; Cl 0.29 2.19 -1.30; Si 1.62 -1.59 -2.56; Cl 0.15 -1.32 -3.94; Cl 3.55 -1.17 -3.16; Cl 1.79 -3.65 -2.58"}]}], "rates": {"°C": [100, 200, 300, 400], "log10_rate_constant_cm3_per_molecule_and_s": {"ωB97M-V": [-32.6, -29.0, -26.6, -24.8], "PW6B95-D3(BJ)": [-31.4, -28.0, -25.8, -24.2], "PBE0-D3(BJ)": [-33.7, -29.8, -27.3, -25.4], "r²SCAN-D4": [-32.9, -29.2, -26.8, -25.0], "range": [2.3, 1.8, 1.5, 1.2]}, "ωB97M-V_log10_chance_per_collision": [-22.9, -19.3, -16.9, -15.2], "ωB97M-V_limited_at_300_°C_by": "a saddle", "ωB97M-V_tunnelling_factor_at_the_highest_saddle": [1.0, 1.0, 1.0, 1.0]}, "run_times": ["search over shapes, conformers and spins, with the learned potential OrbMol-v2, 4 runs (5 to 9 atoms): 20 to 28 s each on 4 vCPUs (AMD EPYC).", "ωB97X-D3(BJ) relaxations and vibrations, and single points in four functionals, in PySCF, 3 runs (5 to 8 atoms): 98 to 576 s each on 8 vCPUs (AMD EPYC).", "ωB97X-D3(BJ) relaxations and vibrations, and single points in four functionals, in PySCF (9 atoms): 843 s on 16 vCPUs (Intel Xeon).", "search for a reaction's path, with the learned potential OrbMol-v2, 2 runs (14 atoms): 328 to 347 s each on 16 vCPUs (AMD EPYC, Intel Xeon).", "ωB97X-D3(BJ) saddle search and vibrations, and single points in four functionals, in PySCF, 2 runs (14 atoms): 6,835 to 7,528 s each on 32 vCPUs (AMD EPYC).", "CCSD(T) in a triple-zeta basis, and MP2 in that and a quadruple-zeta one, in PySCF, 2 runs (5 to 6 atoms): 212 to 641 s each on 8 vCPUs (AMD EPYC).", "CCSD(T) in a triple-zeta basis, and MP2 in that and a quadruple-zeta one, in PySCF, 2 runs (8 to 9 atoms): 1,452 to 2,387 s each on 16 vCPUs (AMD EPYC)."]}